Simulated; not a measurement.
{"formula": "TlOsOCl4", "space_group": "C2/m", "property": "a calculation that gave no result", "of": {"calculation": "magnetocrystalline anisotropy", "settings": {"functional": "r2SCAN", "self-consistent": false}}, "method": {"name": "magnetocrystalline anisotropy, for the crystal as relaxed in r²SCAN+rVV10", "program": "dft"}, "notes": ["The remaining notes are on the crystal's structure and ground state.", "The ground state's two gaps alone don't show whether spin–orbit coupling has inverted the bands.", "Without a U, the gap in r²SCAN+rVV10 of a compound with moments on an open d shell can be several times too narrow.", "The magnetic orders were compared without spin–orbit coupling, which is strong on Os, and can change which is lowest.", "r²SCAN+rVV10 can choose the wrong magnetic order, or give one to a crystal that really has none."], "caution": "The crystal's structure or ground state is in some doubt; see the notes after the results.", "structure": {"cell": {"a": 11.926, "b": 3.726, "c": 7.319, "beta": 108.94}, "sites": [["Tl", "2a", 0, 0, 0], ["Os", "2d", 0, 0.5, 0.5], ["O", "2c", 0, 0, 0.5], ["Cl", "4i", 0.3509, 0, 0.1975], ["Cl", "4i", 0.3588, 0, 0.6577]], "relaxed_in": "r²SCAN+rVV10", "starting_structure": "a guess, made by putting other elements into another crystal's structure, and relaxing or resizing it with learned potentials"}, "ground_state": {"method": "r²SCAN+rVV10", "program": "dft", "energy_above_hull_meV_per_atom": 0, "magnetic_order": "antiferromagnetic"}, "notes_on_the_results": {"notes": ["The anisotropy is not settled, since second variation couldn't be solved, and self-consistent runs alone aren't made for an order of so low a symmetry. The finest k-mesh has 60 points, with a smearing of 0.05 eV.", "The remaining notes are on the crystal's structure and ground state.", "Against the structure on which the magnetic orders were first compared, the lowest one's relaxation strains the crystal by up to 1.2%."]}, "run_times": {"this_calculation": ["r²SCAN single point with force-theorem magnetic anisotropy, stopped by an error (14 atoms, 60 k-points, spin-polarised): 73 s on 16 vCPUs (Intel Xeon).", "r²SCAN single point (14 atoms, 60 k-points, spin-polarised): 25 s on 16 vCPUs (Intel Xeon).", "pymatgen, Ewald sums of magnetic dipoles: 1 s on 4 vCPUs (AMD EPYC).", "Together these used 26 vCPU-minutes."]}}